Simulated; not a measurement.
{"series": "Wet etching by F⁻, with 3 further water molecules: PO(OH)₂ bound to a bridge", "what_changes": "the group that leaves", "about": "These values are gathered from the members' own records, and the series may have further members that aren't given here. A pair of members is compared in the methods that have both. The methods disagree on it if two put it in opposite orders, each by more than any stated margin, and it's otherwise too close to tell if one is within that margin. Signs are counted likewise. A percentage is null where the mean size is within the margin. Agreement between methods doesn't show that they're right.", "quantities": [{"quantity": "the free-energy barrier at 25 °C, in kJ/mol, as the largest rise from the separate reactants, their complex or an intermediate", "methods_and_checks": ["Each cluster is a free molecule, whose name gives the bond that breaks after a dash, or as atoms 1 and 2 of its SMILES, and one step's rate isn't a film's etch rate. The functionals' values are def2-TZVPD single points by PySCF 2.15.1, in SMD water unless another continuum is named, on B3LYP-D4's structures, which a learned potential proposed, and with B3LYP-D4's vibrations. Any CCSD(T) is Psi4 1.11's DLPNO, with MP2's correction to the basis limit and ωB97M-V's solvation. The separate reactants are the cluster alone, and the etchant with its waters, each at 1 mol/L but for water, which is pure. Every method's barrier is along the path whose top is the lowest found by ωB97M-V, though it may start from a minimum beside that path, and every method's highest free energy is on that same path, which needn't be the lowest by the other methods. These calculations missed their check against measurements. ωB97M-V's barriers are 13 kJ/mol (17%) off on average for molecules in water, and order 49 of 53 clearly different pairs rightly, but its differences are about as far off as the measured ones are large. Against films' etch rates it's 27 kJ/mol (30%) off for Si, Ge and their compounds, and 44 (54%) too low for metals' oxides. It orders only 24 of 35 clear pairs of films rightly, and wrongly makes nitride faster than silica in dilute HF, and Ge slower than Si in H₂O₂."], "members": [{"member": "PO(OH)₂–OSi(OH)₃", "note": "Associative.", "ωB97M-V": 109.0, "PBE0-D3(BJ)": 117.7, "r²SCAN-D4": 110.0, "LC-ωPBE-D3(BJ)": 116.4, "ωB97M-V in C-PCM": 110.4}, {"member": "PO(OH)₂–OPO(OH)₂", "note": "Associative.", "ωB97M-V": 87.5, "PBE0-D3(BJ)": 98.3, "r²SCAN-D4": 91.5, "LC-ωPBE-D3(BJ)": 93.1, "ωB97M-V in C-PCM": 88.6}], "agreement": {"margin": 4.0, "all methods": {"on_each_member's_sign": {"agree": 2, "disagree": 0}, "on_each_pair's_order": {"agree": 1, "disagree": 0}}, "PBE0-D3(BJ) against ωB97M-V": {"on_each_member's_sign": {"agree": 2, "disagree": 0}, "on_each_pair's_order": {"agree": 1, "disagree": 0}, "mean_difference": 9.75, "mean_absolute_difference_as_percent_of_the_mean_size": 9.9, "mean_absolute_difference_in_changes_between_members_as_percent_of_their_mean_size": 9.8}, "r²SCAN-D4 against ωB97M-V": {"on_each_member's_sign": {"agree": 2, "disagree": 0}, "on_each_pair's_order": {"agree": 1, "disagree": 0}, "mean_difference": 2.5, "mean_absolute_difference_as_percent_of_the_mean_size": 2.5, "mean_absolute_difference_in_changes_between_members_as_percent_of_their_mean_size": 14.0}, "LC-ωPBE-D3(BJ) against ωB97M-V": {"on_each_member's_sign": {"agree": 2, "disagree": 0}, "on_each_pair's_order": {"agree": 1, "disagree": 0}, "mean_difference": 6.5, "mean_absolute_difference_as_percent_of_the_mean_size": 6.6, "mean_absolute_difference_in_changes_between_members_as_percent_of_their_mean_size": 8.4}, "ωB97M-V in C-PCM against ωB97M-V": {"on_each_member's_sign": {"agree": 2, "disagree": 0}, "on_each_pair's_order": {"agree": 1, "disagree": 0}, "mean_difference": 1.25, "mean_absolute_difference_as_percent_of_the_mean_size": 1.3, "mean_absolute_difference_in_changes_between_members_as_percent_of_their_mean_size": 1.4}}}, {"quantity": "the path's highest free energy above the separate reactants at 25 °C, in kJ/mol", "methods_and_checks": ["Each cluster is a free molecule, whose name gives the bond that breaks after a dash, or as atoms 1 and 2 of its SMILES, and one step's rate isn't a film's etch rate. The functionals' values are def2-TZVPD single points by PySCF 2.15.1, in SMD water unless another continuum is named, on B3LYP-D4's structures, which a learned potential proposed, and with B3LYP-D4's vibrations. Any CCSD(T) is Psi4 1.11's DLPNO, with MP2's correction to the basis limit and ωB97M-V's solvation. The separate reactants are the cluster alone, and the etchant with its waters, each at 1 mol/L but for water, which is pure. Every method's barrier is along the path whose top is the lowest found by ωB97M-V, though it may start from a minimum beside that path, and every method's highest free energy is on that same path, which needn't be the lowest by the other methods. These calculations missed their check against measurements. ωB97M-V's barriers are 13 kJ/mol (17%) off on average for molecules in water, and order 49 of 53 clearly different pairs rightly, but its differences are about as far off as the measured ones are large. Against films' etch rates it's 27 kJ/mol (30%) off for Si, Ge and their compounds, and 44 (54%) too low for metals' oxides. It orders only 24 of 35 clear pairs of films rightly, and wrongly makes nitride faster than silica in dilute HF, and Ge slower than Si in H₂O₂."], "members": [{"member": "PO(OH)₂–OSi(OH)₃", "ωB97M-V": 76.2, "PBE0-D3(BJ)": 76.0, "r²SCAN-D4": 65.3, "LC-ωPBE-D3(BJ)": 87.5, "ωB97M-V in C-PCM": 68.1}, {"member": "PO(OH)₂–OPO(OH)₂", "ωB97M-V": 31.1, "PBE0-D3(BJ)": 30.2, "r²SCAN-D4": 20.8, "LC-ωPBE-D3(BJ)": 36.4, "ωB97M-V in C-PCM": 28.6}], "agreement": {"margin": 4.0, "all methods": {"on_each_member's_sign": {"agree": 2, "disagree": 0}, "on_each_pair's_order": {"agree": 1, "disagree": 0}}, "PBE0-D3(BJ) against ωB97M-V": {"on_each_member's_sign": {"agree": 2, "disagree": 0}, "on_each_pair's_order": {"agree": 1, "disagree": 0}, "mean_difference": -0.55, "mean_absolute_difference_as_percent_of_the_mean_size": 1.0, "mean_absolute_difference_in_changes_between_members_as_percent_of_their_mean_size": 1.6}, "r²SCAN-D4 against ωB97M-V": {"on_each_member's_sign": {"agree": 2, "disagree": 0}, "on_each_pair's_order": {"agree": 1, "disagree": 0}, "mean_difference": -10.6, "mean_absolute_difference_as_percent_of_the_mean_size": 19.8, "mean_absolute_difference_in_changes_between_members_as_percent_of_their_mean_size": 1.3}, "LC-ωPBE-D3(BJ) against ωB97M-V": {"on_each_member's_sign": {"agree": 2, "disagree": 0}, "on_each_pair's_order": {"agree": 1, "disagree": 0}, "mean_difference": 8.3, "mean_absolute_difference_as_percent_of_the_mean_size": 15.5, "mean_absolute_difference_in_changes_between_members_as_percent_of_their_mean_size": 13.3}, "ωB97M-V in C-PCM against ωB97M-V": {"on_each_member's_sign": {"agree": 2, "disagree": 0}, "on_each_pair's_order": {"agree": 1, "disagree": 0}, "mean_difference": -5.3, "mean_absolute_difference_as_percent_of_the_mean_size": 9.9, "mean_absolute_difference_in_changes_between_members_as_percent_of_their_mean_size": 12.4}}}]}